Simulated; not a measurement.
{"formula": "Ra2PaTiO6", "space_group": "Fm-3m", "property": "Bader charges", "method": {"name": "r²SCAN, with Bader's analysis of the density", "program": "our DFT code", "known_error": "In our tests on over 100 crystals, our DFT code's and VASP's mean charges of an element differed by 0.01 e in the median, and by about 0.3 e at most, in perchlorates, where our DFT code's match a calculation with all the electrons."}, "notes": ["A Bader charge is not an oxidation state: in a salt it's usually smaller, and in an alloy it also counts how the atoms share the space.", "Our own script averages the atoms' charges, and gives any maximum of the density on a bond between two like atoms of a non-metal or metalloid to those atoms.", "The values leave out spin–orbit coupling.", "The remaining notes are on the crystal's structure and ground state.", "Nearly all the compounds of Ra from which the hull is built are copies of like elements' compounds, so a missing competing phase is likelier than usual.", "Few compounds of Pa have been made, so a missing competing phase is likelier than usual.", "r²SCAN can choose the wrong magnetic order, or give one to a crystal that really has none."], "caution": "The crystal's structure or ground state is in some doubt; see the notes after the results.", "values": {"mean_charges_e": {"Ra": 1.61, "Pa": 2.82, "Ti": 2.05, "O": -1.35}, "mean_basin_volumes_Å3": {"Ra": 25.3, "Pa": 15.2, "Ti": 8.3, "O": 13.7}}, "structure": {"cell": {"a": 8.554}, "sites": [["Ra", "8c", 0.25, 0.25, 0.25], ["Pa", "4a", 0, 0, 0], ["Ti", "4b", 0.5, 0.5, 0.5], ["O", "24e", 0.2562, 0, 0]], "relaxed_in": "r²SCAN", "starting_structure": "a guess, made by putting other elements into another crystal's structure, with its cell estimated from like compounds, by learned potentials and a fit to DFT's volumes"}, "ground_state": {"method": "r²SCAN", "program": "our DFT code", "energy_above_hull_meV_per_atom": 0, "magnetic_order": "ferromagnetic", "kind_of_order_is_decided_in_this_method": false}, "notes_on_the_results": {"notes": ["The remaining notes are on the crystal's structure and ground state.", "The magnetic order is undecided, since the lowest states are too close to rank with confidence.", "The gap depends on the order: in r²SCAN and on the same k-points, another state, with opposed spins and no net moment, has a gap that is 0.06 eV wider.", "A distortion to a lower symmetry strains the crystal by up to 1.1% and shifts atoms by up to 0.06 Å, which is averaged out in the structure that is given.", "Without a U, the gap in r²SCAN of a compound with moments on an open d shell can be several times too narrow."]}, "run_times": {"this_property": ["Our DFT code, r²SCAN single point with Bader charges (20 atoms, 108 k-points, spin-polarised): 1.8 min on 4 vCPUs (Intel Xeon)."]}}